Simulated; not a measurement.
{"title": "Ordered monolayers of R–COOH (R = ethyl) on bare monoclinic HfO₂(001)", "method": "Plane-wave PAW DFT in VASP 6.6.1, at 0 K with no vibrations. rev-vdW-DF2 relaxed the structures, and r²SCAN+rVV10, optB88-vdW and BEEF-vdW are single points on those. The three vdW-DFs use VASP's recommended PAW datasets at 500 eV, and r²SCAN+rVV10 harder ones at 600 eV. The single points have real-space projectors, a dipole correction and on a metal a finer mesh of k-points than the relaxations. Smearing is Gaussian, of 0.15 eV on a metal and otherwise 0.03, and energies are extrapolated to none. At each density, rigid molecules with extended chains were packed from random starts, the learned potential PET-MAD-S with D3 relaxed and varied the best of those, and DFT relaxed the lowest few. The free molecule is the lowest of up to four conformers, with its chain extended. A second search on the potential began from the lowest arrangements of the heads and their protons that it had found with ethyl tails.", "known_errors": "This kind of calculation missed our marks against measured monolayers, each of which was compared at its measured density, or else at the one with the lowest energy per molecule. For 33 layers the change of work function was off by 0.5 to 0.6 eV (69 to 87%, by the functional), mostly too negative, which is about as poor as guessing one value. Only 8 of those were measured from a clean face, and there rev-vdW-DF2 was off by 0.4 eV (56%). The tilts of 22 were off by 23° (109%), mostly too large. The thicknesses of 13 were off by 18%, and the densities of 18 by 19%, both mostly too small. The energies are unchecked. A second, harder search of 55 random layers found a packing over 0.1 eV lower for 3 of them, by up to 0.3 eV (16%). It moved their changes of work function, which depend strongly on the packing, by about 0.14 eV (12%) on average, and by up to 1.6 eV. Finer k-points moved 16 layers' energies by at most 0.02 eV (0.3% on average). The layer is a perfect crystal with at most three molecules in its cell, on a flat face. So small a cell can space the heads unevenly, which overstates a layer's crowding. A real layer has disordered chains, domains and pinholes, and may rebuild the face, as thiolates do on Cu, Ag and Au by binding adatoms. The search started from the stated form of the head, with acidic protons free to move, so another form may be lower. No barrier to forming the layer, or to its falling apart, was calculated. The energies leave out the entropy that a gas loses on binding, and any solvent, so they don't by themselves say which density forms. ", "face": {"name": "bare monoclinic HfO₂(001)", "made": "The slab was cut from the bulk crystal, with 4 trilayers, of which the lowest is held. Its back is bare and relaxed. It keeps the lattice constants of r²SCAN+rVV10, and was relaxed again in each layer's own cell.", "reference": "In some cells the clean face takes another form, which in rev-vdW-DF2 lowers its energy by 0.26 eV per nm², and changes its work function by +0.32 eV. The energies and changes of work function all count from that form, whose gain per area and vacuum level are from runs in one such cell."}, "molecule": {"formula": "C₃H₆O₂", "smiles": "OC(=O)CC", "R": "ethyl"}, "equation": "R–COOH → RCOO* + H*", "notation": "* marks what is on the face, and a negative energy is downhill from the clean face and the gas. The H* is on one of the face's anions. A tilt is from the face's normal, and the thickness runs from the clean face's highest atom to each molecule's highest, both other than H, and is averaged over the cell's molecules. The change of work function is that of the vacuum level over the face, against that under the slab. It leaves out band bending.", "layers": [{"molecules_per_nm²": 3.79, "area_per_molecule_Å²": 26.4, "molecules_in_the_cell": 1, "k_points": "3×3", "energy_of_the_equation_per_molecule_eV": {"rev-vdW-DF2": -2.41, "r²SCAN+rVV10": -2.69, "optB88-vdW": -2.6, "BEEF-vdW": -1.77}, "energy_per_area_in_rev-vdW-DF2_eV_per_nm²": -9.1, "change_of_work_function_eV": {"rev-vdW-DF2": -2.26, "r²SCAN+rVV10": -2.32, "optB88-vdW": -2.27, "BEEF-vdW": -2.21}, "thickness_Å": 3.1, "each_molecule's_bonds_to_the_face_Å": ["O–Hf 2.26, O–Hf 2.29, O–Hf 2.46"], "packings_relaxed_with_the_potential": 184, "DFT's_other_packings_above_it_eV_per_molecule": [0.05, 0.11], "notes_on_the_results": {"doubts": ["One of the face's O has moved by 0.8 Å under the layer, and the values include that change of the face."]}}, {"molecules_per_nm²": 2.53, "area_per_molecule_Å²": 39.6, "molecules_in_the_cell": 2, "k_points": "2×3", "energy_of_the_equation_per_molecule_eV": {"rev-vdW-DF2": -2.68, "r²SCAN+rVV10": -3.0, "optB88-vdW": -2.88, "BEEF-vdW": -2.18}, "energy_per_area_in_rev-vdW-DF2_eV_per_nm²": -6.8, "change_of_work_function_eV": {"rev-vdW-DF2": -2.08, "r²SCAN+rVV10": -2.12, "optB88-vdW": -2.08, "BEEF-vdW": -2.03}, "thickness_Å": 3.1, "each_molecule's_bonds_to_the_face_Å": ["O–Hf 2.10, O–Hf 2.26", "O–Hf 2.07, O–Hf 2.26"], "packings_relaxed_with_the_potential": 394, "DFT's_other_packings_above_it_eV_per_molecule": [0.12, 0.3], "notes_on_the_results": {"doubts": ["One of the face's O has moved by 2.1 Å under the layer, and the values include that change of the face."]}}], "between_the_densities": {"molecules_per_nm²_with_the_lowest_energy_per_molecule": {"rev-vdW-DF2": 2.53, "r²SCAN+rVV10": 2.53, "optB88-vdW": 2.53, "BEEF-vdW": 2.53}, "one_density_is_within_0.05_eV_of_the_lowest_in_every_method": true, "energy_of_each_added_molecule_eV": {"from 2.53 to 3.79 per nm²": {"rev-vdW-DF2": -1.8, "r²SCAN+rVV10": -2.1, "optB88-vdW": -2.0, "BEEF-vdW": -0.9}}, "note": "An added molecule's energy is a small difference between two layers, which magnifies their errors several times."}, "structure_of_one_layer": {"molecules_per_nm²": 3.79, "cell_Å": [[5.089, 0.0, 0.0], [0.0, 5.184, 0.0], [0.0, 0.0, 36.0]], "atoms_Å": ["O 4.04 3.69 1.00 held", "O 1.29 1.03 1.26 held", "Hf 2.81 4.95 1.89 held", "Hf 0.11 2.40 2.10 held", "O 1.55 3.67 2.67 held", "O 3.63 1.30 3.00 held", "O 3.94 3.97 3.57", "O 0.87 1.61 4.00", "Hf 2.48 2.81 4.46", "Hf 4.75 0.22 4.83", "O 1.25 4.19 5.28", "O 3.18 1.31 5.75", "O 3.61 3.85 6.16", "O 0.43 0.96 6.69", "Hf 2.07 4.96 7.11", "Hf 4.31 2.38 7.47", "O 0.86 3.54 7.91", "O 2.77 1.31 8.39", "O 3.19 3.96 8.79", "O 0.01 1.59 9.31", "Hf 1.64 2.75 9.75", "Hf 3.95 0.18 10.13", "O 0.48 4.20 10.57", "O 2.14 0.97 10.89", "O 3.12 3.39 11.33", "C 3.95 2.74 12.12", "O 4.39 1.58 11.89", "C 4.37 3.45 13.38", "C 5.61 2.86 14.04", "H 3.49 3.41 14.06", "H 4.51 4.52 13.14", "H 5.89 3.45 14.92", "H 5.44 1.82 14.36", "H 6.45 2.86 13.33", "H 1.44 0.23 10.89"]}, "run_times": ["rev-vdW-DF2 relaxation of a molecule in VASP, with the learned potential PET-MAD-S choosing the steps, 2 runs (11 atoms): 170 to 171 s each on 32 vCPUs (AMD EPYC, Intel Xeon).", "single points of a molecule in VASP, in rev-vdW-DF2, optB88-vdW, BEEF-vdW (11 atoms): 216 s on 32 vCPUs (AMD EPYC).", "single points of a molecule in VASP, in r²SCAN+rVV10 (11 atoms): 245 s on 32 vCPUs (AMD EPYC).", "search over packings with the learned potential PET-MAD-S and D3, 5 runs (35 atoms): 197 to 309 s each on 16 vCPUs (AMD EPYC, Intel Xeon).", "rev-vdW-DF2 relaxation in VASP, with the learned potential PET-MAD-S choosing the steps, 5 runs (24 to 35 atoms): 193 to 356 s each on 16 vCPUs (AMD EPYC).", "single points in VASP, in rev-vdW-DF2, optB88-vdW, BEEF-vdW, 2 runs (24 to 35 atoms): 245 to 358 s each on 16 vCPUs (AMD EPYC).", "single points in VASP, in r²SCAN+rVV10, 4 runs (24 to 94 atoms): 237 to 1,252 s each on 32 vCPUs (AMD EPYC).", "single points in VASP, in rev-vdW-DF2, with spin (35 atoms): 320 s on 16 vCPUs (AMD EPYC).", "search over packings with the learned potential PET-MAD-S and D3, 6 runs (94 atoms): 649 to 1,218 s each on 32 vCPUs (AMD EPYC, Intel Xeon).", "rev-vdW-DF2 relaxation in VASP, with the learned potential PET-MAD-S choosing the steps, 5 runs (72 to 94 atoms): 525 to 1,607 s each on 32 vCPUs (AMD EPYC).", "single points in VASP, in rev-vdW-DF2, optB88-vdW, BEEF-vdW, 2 runs (72 to 94 atoms): 678 to 950 s each on 32 vCPUs (AMD EPYC).", "single points in VASP, in rev-vdW-DF2, with spin (94 atoms): 693 s on 32 vCPUs (AMD EPYC)."]}